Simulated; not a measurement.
{"formula": "Rb2TaCl6", "space_group": "I4/mmm", "property": "effective masses", "method": {"name": "r²SCAN+rVV10 without spin–orbit coupling or phonons, as the bare bands' conductivity masses, averaged over each edge's carriers at 300 K", "program": "The DFT code and BoltzTraP2 26.3.1", "known_error": "We have no test on magnets or on bands as narrow as its holes', whose masses depend strongly on the functional, and whose real carriers often hop as small polarons."}, "notes": ["A carrier's mass is the harmonic mean over directions.", "The distance to the next band is the least at one k-point, among the states within 0.1 eV of the edge.", "The masses are averaged over magnetic domains.", "Spin–orbit coupling on its heavy atoms can change the masses markedly.", "The moments are held in their order, which a real crystal may have lost at 300 K. Another order, even of nearly the same energy, can halve or double a heavy mass.", "Values are capped at 50 mₑ. A heavier mass is only rough, and the interpolation's noise can make it far too light.", "The remaining notes are on the crystal's structure and ground state.", "Without a U, the gap in r²SCAN+rVV10 of a compound with moments on an open d shell can be several times too narrow.", "The magnetic orders were compared without spin–orbit coupling, which is strong on Ta, and can change which is lowest.", "r²SCAN+rVV10 can choose the wrong magnetic order, or give one to a crystal that really has none."], "caution": "Some of these results are doubtful; see the notes after them.", "structure": {"cell": {"a": 7.221, "c": 9.463}, "sites": [["Rb", "4d", 0, 0.5, 0.25], ["Ta", "2a", 0, 0, 0], ["Cl", "4e", 0, 0, 0.2505], ["Cl", "8h", 0.2383, 0.2383, 0]], "relaxed_in": "r²SCAN+rVV10", "starting_structure": "a guess, made by putting other elements into another crystal's structure, and relaxing or resizing it with learned potentials"}, "values": {"electron_mass_mₑ": 1.8, "electron_masses_by_direction_mₑ": {"in the ab plane": 2.3, "along c": 1.3}, "electron_density_of_states_mass_mₑ": 2.8, "effective_density_of_conduction_states_at_300_K_per_cm3": 1.2e+20, "distance_to_the_next_conduction_band_of_its_spin_eV": 0.05, "hole_mass_mₑ": 43, "hole_masses_by_direction_mₑ": {"in the ab plane": 32, "along c": "over 50"}, "hole_density_of_states_mass_mₑ": 14, "effective_density_of_valence_states_at_300_K_per_cm3": 1.3e+21, "distance_to_the_next_valence_band_of_its_spin_eV": 2.99}, "ground_state": {"method": "r²SCAN+rVV10", "program": "dft", "energy_above_hull_meV_per_atom": 0, "magnetic_order": "antiferromagnetic"}, "notes_on_the_results": {"notes": ["Holes: 32.1 mₑ in the ab plane and 150 along c, with a harmonic mean of 43.4. Their density-of-states mass, with all bands and valleys, is 13.9 mₑ. At the edge's own wavevector, the next band of its spin lies 3.04 eV lower. Among the states within 0.1 eV of the edge, that vertical distance falls to about 2.99 eV.", "The gap of these bands, 0.39 eV, is well under HSE06's, 1.37, so their edges may be other states than the real ones, or have other shapes.", "The magnetic cell is twice as large as the crystal's primitive cell. That folds the bands, so the next band can be the same one, brought from another wavevector."]}, "run_times": {"this_property": ["r²SCAN+rVV10 single point with band energies, 5 runs (18 atoms, 72 k-points, spin-polarised): from 27 s (bands at 26 k-points) to 84 s (bands at 320 k-points) on 16 vCPUs (Intel Xeon), summing to 5.0 min.", "BoltzTraP2, band interpolation and Boltzmann transport (18 atoms, 8 bands, 291 irreducible k-points): 3 s on 4 vCPUs (Intel Xeon).", "Together these used 81 vCPU-minutes."]}}